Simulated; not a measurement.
{"title": "Diffusion of Ga through Ti₂AlN, as an interstitial", "series": ["Ga in conducting nitrides, between the sites", "Guests in Ti₂AlN, between the sites"], "method": "Plane-wave PAW DFT in our DFT code, in a neutral periodic cell of the ideal crystal, of fixed size, at 0 K, with no zero-point energy or spin–orbit coupling. The learned potential PET-OMat-S 1.0 proposed starting structures, and gives none of the values. r²SCAN relaxed them with quicker settings: a 2×2×2 k-mesh, a smearing of 0.2 eV, coarser grids, larger cores for a host's late metals, and plane waves that fade out around 390 eV. r²SCAN's energies are single points at those structures, on a 6×6×5 mesh (interpolated from a coarser one) with that cutoff at 510 eV and a search for lower electronic and magnetic states, and are extrapolated from a smearing of 0.1 eV to none. PBEsol, RPBE and optB86b-vdW gave single points on the coarse mesh, with spin only where r²SCAN has moments and with those structures stretched to each one's own lattice, and take r²SCAN's correction for the mesh.", "search": "The potential found 23 forms and tried 68 paths between them. r²SCAN then made 20 relaxations, screened the saddles that could matter by single points, and made 8 climbing-image elastic bands, from bent starts. No saddle's vibrations were calculated. The search lets the guest push out a host atom that stays near, but adds no other defect to the ideal crystal. This is diffusion through the perfect lattice, while in a real film grain boundaries are often much faster.", "definitions": "The migration barrier is the highest saddle of the lowest path found on which the guest can travel without end, over the defect's lowest form. The highest saddle over the guest's own element is the solution energy plus the barrier. The guest comes from orthorhombic (α) Ga. A relaxation volume is by how much the defect would swell the crystal at a fixed shape (which the bulk modulus also assumes), and directions are on the conventional cell's three axes.", "known_errors": "Interstitials' barriers in compounds haven't been checked against measurements. In tests, a final mesh 1.6 times as dense moved 9 barriers by 0.01 eV on average (0.4% of their size, and 0.03 eV at most), and 21 vacancies' formation energies by 0.03 eV on average (1.4% of their size, and 0.13 eV at most). Cells of twice the size moved 14 barriers by 0.09 eV on average (3.0% of their size, and 0.39 eV at most), and 12 vacancies' formation energies by 0.07 eV on average (2.3% of their size, and 0.29 eV at most). VASP in our DFT code's place moved 7 barriers by 0.01 eV on average (0.3% of their size, and 0.02 eV at most), and 4 vacancies' formation energies by 0.01 eV on average (0.3% of their size, and 0.02 eV at most). The search can miss a lower path or form. Of 53 routes that a test searched again, twice as hard and with other potentials, 4 ended with a saddle or a resting form over 0.1 eV lower, and 2 with one that much higher, by up to 23% of the barrier. ", "host": {"name": "Ti₂AlN", "structure": "layered MAX phase", "space_group": "P6_3/mmc (194)", "r²SCAN lattice constants, Å": [2.977, 2.977, 13.621], "r²SCAN bulk modulus, GPa": 167, "supercell": "128 sites, at least 11.91 Å from their images", "formation energy, eV per atom": {"r²SCAN": -1.3, "PBEsol": -1.29, "RPBE": -1.07, "optB86b-vdW": -1.28}, "r²SCAN mean Bader charges, e": {"Ti": 1.36, "Al": -0.84, "N": -1.88}}, "values": {"migration barrier, eV": {"r²SCAN": 0.21, "PBEsol": 0.18, "RPBE": 0.13, "optB86b-vdW": 0.15}, "solution energy, eV": {"r²SCAN": 1.56, "PBEsol": 1.64, "RPBE": 1.73, "optB86b-vdW": 1.63}, "highest saddle over the guest's own element, eV": {"r²SCAN": 1.77, "PBEsol": 1.82, "RPBE": 1.86, "optB86b-vdW": 1.78}, "directions": "That barrier is for travel within the (0 0 1) plane or any equivalent.", "migration barrier in all three dimensions (an upper bound), eV": {"r²SCAN": 8.47, "PBEsol": 8.32, "RPBE": 7.64, "optB86b-vdW": 8.1}, "agreement": "r²SCAN, PBEsol, RPBE and optB86b-vdW put the migration barrier from 0.13 to 0.21 eV, a spread of 38% of r²SCAN's value."}, "rates": {"about": "Each is log₁₀ of a rate in s⁻¹, as ν exp(−E/kT) with that functional's energy. ν is 1.3 THz, the frequency in a sine-shaped well of the limiting hop's r²SCAN height, length and mass. That leaves out the entropy and the number of equivalent hops, which can add two or more decades, and an error of 0.1 eV is 0.75 decades at 400 °C. Where the barrier is under a few kT, this law doesn't hold.", "one interstitial's passages over the highest saddle": {"100 °C": {"r²SCAN": 9.3, "PBEsol": 9.6, "RPBE": 10.4, "optB86b-vdW": 10.1}, "400 °C": {"r²SCAN": 10.6, "PBEsol": 10.7, "RPBE": 11.2, "optB86b-vdW": 11.0}, "800 °C": {"r²SCAN": 11.1, "PBEsol": 11.2, "RPBE": 11.5, "optB86b-vdW": 11.4}}}, "the lowest form, in r²SCAN": {"form": "The guest lies off the sites, 1.71 Å from the nearest.", "guest's nearest atoms' distances, Å": {"Al": [2.28, 2.28, 2.29], "Ti": [2.76, 2.76, 2.76, 2.76, 2.76, 2.76]}, "guest's Bader charge, e": -2.54, "guest's Bader volume, Å³": 24.2, "guest's moment, μB": 0.0, "relaxation volume, Å³": 10.9, "atoms around the guest (x y z from it, Å)": "Al -1.96 1.17 0.00; Al 0.03 -2.28 0.00; Al 1.98 1.14 0.00; Ti -1.47 -0.85 2.17; Ti 0.01 1.71 2.16; Ti 1.48 -0.85 2.16; Ti -1.47 -0.85 -2.17; Ti 0.01 1.71 -2.17; Ti 1.48 -0.85 -2.17; N 0.01 0.01 3.39; N 0.01 0.00 -3.39"}, "the highest saddle, in r²SCAN": {"on a hop in which": "the guest moves 2.96 Å", "guest's nearest atoms' distances, Å": {"Al": [2.3, 2.37, 2.58, 2.9], "Ti": [2.6, 2.6, 2.8, 2.8]}, "guest's moment, μB": 0.0, "relaxation volume, Å³": 11.4, "atoms around the guest (x y z from it, Å)": "Al 2.28 -0.35 0.00; Al -2.34 0.37 0.00; Al -0.55 -2.52 0.00; Ti -0.52 1.17 2.27; Ti -0.52 1.17 -2.27; Ti 1.01 -1.43 -2.18; Ti 1.01 -1.43 2.18; Al -0.45 2.87 0.00; Ti -1.95 -1.40 2.20; Ti -1.95 -1.40 -2.20; N -0.47 -0.56 3.40; N -0.47 -0.56 -3.40"}, "path": {"about": "Energies here are r²SCAN's with the quicker settings, over form A, which is the lowest with the final ones. These hops can be repeated without end, and each round advances the guest by 2.98 Å along [1 0 0] on average.", "forms": {"A": {"energy, eV": 0.0, "form": "The guest lies off the sites, 1.71 Å from the nearest."}}, "hops": [{"from": "A", "to": "A", "in which": "the guest moves 2.96 Å", "top, eV": 0.21}]}, "run_times": ["r²SCAN relaxation of the perfect supercell, in our DFT code (128 atoms): 70 s on 16 vCPUs (AMD EPYC).", "r²SCAN single points at the full cutoff, on the fine mesh with a search for lower electronic states, and on the coarse mesh, in our DFT code (128 atoms): 373 s on 32 vCPUs (AMD EPYC).", "single points in PBEsol, RPBE, optB86b-vdW, in our DFT code (128 atoms): 147 s on 8 vCPUs (AMD EPYC).", "relaxations of a reference crystal or molecule in each functional, in our DFT code, 10 runs (1 to 8 atoms): 6 to 79 s each on 8 vCPUs (AMD EPYC, Intel Xeon).", "a search for forms and paths with the learned potential PET-OMat-S 1.0, which only proposes structures (129 atoms): 1,028 s on 8 vCPUs (Intel Xeon).", "a stretch of the search for the lowest path, which is many r²SCAN relaxations and elastic bands, in our DFT code (129 atoms): 265 s on one H100.", "r²SCAN single points at the full cutoff, on the fine mesh with a search for lower electronic states, and on the coarse mesh, in our DFT code, 4 runs (129 atoms): 35 to 55 s each on one H100.", "single points in PBEsol, RPBE, optB86b-vdW, in our DFT code (129 atoms): 51 s on one H100."]}